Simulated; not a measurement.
{"series": "Adsorption of InMe3 on hydroxylated HfO₂, beyond DFT", "what_changes": "its form and face", "about": "These values are gathered from the members' own records, and the series may have further members that aren't given here. A pair of members is compared in the methods that have both. The methods disagree on it if two put it in opposite orders, each by more than any stated margin, and it's otherwise too close to tell if one is within that margin. Signs are counted likewise. A percentage is null where the mean size is within the margin. Agreement between methods doesn't show that they're right.", "quantities": [{"quantity": "adsorption energy, in eV", "methods_and_checks": ["Plane-wave PAW DFT, with one adsorbate in a periodic slab's cell. A learned potential proposed the poses, r²SCAN+rVV10 relaxed the best, and the other functionals took its lowest structure, which they relaxed again on metals and left as it was elsewhere, so another form may be lower in them. Each value is for the lowest structure found in which the adsorbate stays whole, counted from the clean slab and the free adsorbate, and is negative for binding. A member that reacted in every start, or in effect in its lowest structure, is missing. Reactions weren't searched for and no barrier was calculated, so a member with no remark on a lower product may be only metastable too. Members can also differ in their cell, as each one's coverage shows, and unlike surfaces in their slab's thickness and in how fully they're ended. The methods beyond DFT are single points on r²SCAN+rVV10's structures. The RPA takes the whole slab and PBEsol's orbitals, and rSE adds renormalised single excitations. A CCSD(T)-corrected value is RPA+rSE's on the slab, or failing that r²SCAN+rVV10's, plus CCSD(T)'s difference from it on a capped cluster."], "members": [{"member": "hydroxylated monoclinic HfO₂(-111), with 2.3 terminal OH and 2.3 bridging OH per nm²", "note": "0.8 per nm²; C bonded to the surface's Hf at 2.41 Å; in r²SCAN+rVV10 its class is unchecked against measurements; in RPA+rSE its class is unchecked against measurements", "RPA+rSE": -1.37, "RPA": -1.1, "r²SCAN+rVV10": -1.47, "rev-vdW-DF2": -0.96, "RPBE-D3": -0.81, "HSE06-D3": -1.41, "ωB97M-V": -1.43}, {"member": "amorphous HfO₂ with 6.7 OH per nm²", "note": "0.8 per nm²; In bonded to the surface's O at 2.35 Å; in r²SCAN+rVV10 its class is unchecked against measurements; in RPA+rSE its class is unchecked against measurements", "RPA+rSE": -1.14, "RPA": -0.96, "r²SCAN+rVV10": -1.22, "rev-vdW-DF2": -0.93, "RPBE-D3": -0.98, "HSE06-D3": -1.34, "ωB97M-V": -1.24}], "agreement": {"margin": 0.05, "all methods": {"on_each_member's_sign": {"agree": 2, "disagree": 0}, "on_each_pair's_order": {"agree": 0, "disagree": 1}}, "RPA against RPA+rSE": {"on_each_member's_sign": {"agree": 2, "disagree": 0}, "on_each_pair's_order": {"agree": 1, "disagree": 0}, "mean_difference": 0.225, "mean_absolute_difference_as_percent_of_the_mean_size": 17.9, "mean_absolute_difference_in_changes_between_members_as_percent_of_their_mean_size": 39.1}, "r²SCAN+rVV10 against RPA+rSE": {"on_each_member's_sign": {"agree": 2, "disagree": 0}, "on_each_pair's_order": {"agree": 1, "disagree": 0}, "mean_difference": -0.09, "mean_absolute_difference_as_percent_of_the_mean_size": 7.2, "mean_absolute_difference_in_changes_between_members_as_percent_of_their_mean_size": 8.7}, "rev-vdW-DF2 against RPA+rSE": {"on_each_member's_sign": {"agree": 2, "disagree": 0}, "on_each_pair's_order": {"agree": 0, "disagree": 0, "too_close_to_tell": 1}, "mean_difference": 0.31, "mean_absolute_difference_as_percent_of_the_mean_size": 24.7, "mean_absolute_difference_in_changes_between_members_as_percent_of_their_mean_size": 87.0}, "RPBE-D3 against RPA+rSE": {"on_each_member's_sign": {"agree": 2, "disagree": 0}, "on_each_pair's_order": {"agree": 0, "disagree": 1}, "mean_difference": 0.36, "mean_absolute_difference_as_percent_of_the_mean_size": 28.7, "mean_absolute_difference_in_changes_between_members_as_percent_of_their_mean_size": 173.9}, "HSE06-D3 against RPA+rSE": {"on_each_member's_sign": {"agree": 2, "disagree": 0}, "on_each_pair's_order": {"agree": 1, "disagree": 0}, "mean_difference": -0.12, "mean_absolute_difference_as_percent_of_the_mean_size": 9.6, "mean_absolute_difference_in_changes_between_members_as_percent_of_their_mean_size": 69.6}, "ωB97M-V against RPA+rSE": {"on_each_member's_sign": {"agree": 2, "disagree": 0}, "on_each_pair's_order": {"agree": 1, "disagree": 0}, "mean_difference": -0.08, "mean_absolute_difference_as_percent_of_the_mean_size": 6.4, "mean_absolute_difference_in_changes_between_members_as_percent_of_their_mean_size": 17.4}}}]}